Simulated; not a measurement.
{"formula": "Ba4Pt3", "space_group": "I-43d", "property": "plasma frequency and Fermi velocity", "method": {"name": "r²SCAN", "program": "The DFT code and BoltzTraP2 26.3.1", "known_error": "In our tests on 28 metals, its plasma frequencies missed the measured ones by 13% in the median and were mostly too high, most of all in the magnets Fe and FeSn, at 1.7 and 2.6 times the measured."}, "notes": ["BoltzTraP2 interpolated the bands from 145 irreducible k-points. The sums over the Fermi surface are at 300 K, without spin–orbit coupling. The plasma frequency is Drude's, unscreened. All electrons are taken to have one mean free path λ, which isn't calculated. Correlations that make electrons heavier are left out."], "values": {"plasma_frequency_eV": 2.0, "rms_fermi_velocity_1e5_m_per_s": 3.4, "resistivity_times_mean_free_path_1e-16_ohm_m2": 46.3}, "structure": {"cell": {"a": 9.666}, "sites": [["Ba", "16c", 0.0633, 0.0633, 0.0633], ["Pt", "12a", 0.375, 0, 0.25]], "relaxed_in": "r²SCAN", "starting_structure": "a guess, made by putting other elements into another crystal's structure, and relaxing or resizing it with learned potentials"}, "ground_state": {"method": "r²SCAN", "program": "dft", "energy_above_hull_meV_per_atom": 15, "magnetic_order": "none"}, "notes_on_the_results": {"notes": ["On their own k-mesh, these sums have 0.43 states per eV and atom at the Fermi level."]}, "run_times": {"this_property": ["r²SCAN single point with band energies (14 atoms, 5×5×5 k-mesh, bands at 16 k-points): 46 s on 4 vCPUs (Intel Xeon).", "r²SCAN single point with band energies, 6 runs (14 atoms, 5×5×5 k-mesh): from 12 s (bands at 29 k-points) to 59 s (bands at 320 k-points) on 16 vCPUs, summing to 3.4 min.", "BoltzTraP2, band interpolation and Boltzmann transport, 4 runs (14 atoms, 6 bands): from 3 s (16 irreducible k-points) to 4 s (145 irreducible k-points) on 4 vCPUs (AMD EPYC), summing to 15 s.", "Together these used 59 vCPU-minutes."]}}